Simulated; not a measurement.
{"series": "Single impacts of Ar on bare W(110), along the normal, aimed at point 1 of an evenly scattered sequence", "what_changes": "the impact's energy", "about": "These values are gathered from the members' own records, and the series may have further members that aren't given here. A pair of members is compared in the methods that have both. The methods disagree on it if two put it in opposite orders, each by more than any stated margin, and it's otherwise too close to tell if one is within that margin. Signs are counted likewise. A percentage is null where the mean size is within the margin. Agreement between methods doesn't show that they're right.", "quantities": [{"quantity": "the share of its energy that the projectile takes away, in %", "methods_and_checks": ["Each value is from one trajectory of a neutral atom into a slab at rest, by Born–Oppenheimer dynamics in VASP in the functional that is named. In r²SCAN this method passed our check against measured scattering and trapping of noble gases on Pt and W, which doesn't test damage or sputtering. The periodic cells are small, which can change what leaves and the damage. Such cells were tested against much larger ones with Ar, on a learned potential. Where either cell lost an atom off its top, both lost as many in about 70%. The counts of broken bonds differed by 28% of their mean. Bonds are judged by distance."], "members": [{"member": "15 eV", "note": "In r²SCAN: The Ar is reflected, and keeps 9.32 eV (62.2% of its energy). Nothing else leaves within 270 fs. No bond is left broken or new.", "r²SCAN": 62.2}, {"member": "25 eV", "note": "In r²SCAN: The Ar is reflected, and keeps 15.26 eV (61.0% of its energy). Nothing else leaves within 312 fs. No bond is left broken or new.", "r²SCAN": 61.0}, {"member": "35 eV", "note": "In r²SCAN: The Ar is reflected, and keeps 20.56 eV (58.7% of its energy). Nothing else leaves within 344 fs. No bond is left broken or new.", "r²SCAN": 58.7}, {"member": "50 eV", "note": "In r²SCAN: The Ar is reflected, and keeps 26.26 eV (52.5% of its energy). Nothing else leaves within 373 fs. No bond is left broken or new.", "r²SCAN": 52.5}, {"member": "75 eV", "note": "In r²SCAN: The Ar is reflected, and keeps 25.17 eV (33.6% of its energy). Nothing else leaves within 700 fs. Once relaxed, atoms of the slab that have moved by over 1 Å: 2 W (the deepest began level with the host's top), of which 1 took a like atom's place. The furthest move is 2.89 Å. Bonds between its remaining atoms that are broken: 11 W–W. New ones: 6 W–W (2.63 to 3.13 Å). Its own record lists a doubt.", "r²SCAN": 33.6}]}, {"quantity": "the projectile's greatest depth beneath the host's highest atom, in Å", "methods_and_checks": ["Each value is from one trajectory of a neutral atom into a slab at rest, by Born–Oppenheimer dynamics in VASP in the functional that is named. In r²SCAN this method passed our check against measured scattering and trapping of noble gases on Pt and W, which doesn't test damage or sputtering."], "members": [{"member": "15 eV", "r²SCAN": -1.33}, {"member": "25 eV", "r²SCAN": -1.12}, {"member": "35 eV", "r²SCAN": -0.96}, {"member": "50 eV", "r²SCAN": -0.75}, {"member": "75 eV", "note": "Its own record lists a doubt.", "r²SCAN": -0.42}]}, {"quantity": "the greatest kinetic energy of any of the slab's atoms, in eV", "methods_and_checks": ["Each value is from one trajectory of a neutral atom into a slab at rest, by Born–Oppenheimer dynamics in VASP in the functional that is named. In r²SCAN this method passed our check against measured scattering and trapping of noble gases on Pt and W, which doesn't test damage or sputtering."], "members": [{"member": "15 eV", "r²SCAN": 4.14}, {"member": "25 eV", "r²SCAN": 6.98}, {"member": "35 eV", "r²SCAN": 9.54}, {"member": "50 eV", "r²SCAN": 12.88}, {"member": "75 eV", "note": "Its own record lists a doubt.", "r²SCAN": 17.5}]}, {"quantity": "the potential energy at the step with the greatest force on the projectile, in eV", "methods_and_checks": ["Single points in VASP on structures from one r²SCAN trajectory for each member, counted from the slab at rest and the projectile far away. All the methods share those structures, and what an impact leaves is partly chance, so their agreement doesn't make a jump between members a trend. No such energy has been checked against a measurement."], "members": [{"member": "15 eV", "r²SCAN": 10.88, "r²SCAN+rVV10": 10.66, "PBEsol": 10.09, "RPBE": 11.56}, {"member": "25 eV", "r²SCAN": 16.57, "r²SCAN+rVV10": 16.35, "PBEsol": 15.63, "RPBE": 17.31}, {"member": "35 eV", "r²SCAN": 22.03, "r²SCAN+rVV10": 21.81, "PBEsol": 20.97, "RPBE": 22.82}, {"member": "50 eV", "r²SCAN": 29.31, "r²SCAN+rVV10": 29.1, "PBEsol": 28.14, "RPBE": 30.17}, {"member": "75 eV", "note": "Its own record lists a doubt.", "r²SCAN": 39.91, "r²SCAN+rVV10": 39.7, "PBEsol": 38.62, "RPBE": 40.86}], "agreement": {"margin": 0.2, "all methods": {"on_each_member's_sign": {"agree": 5, "disagree": 0}, "on_each_pair's_order": {"agree": 10, "disagree": 0}}, "r²SCAN+rVV10 against r²SCAN": {"on_each_member's_sign": {"agree": 5, "disagree": 0}, "on_each_pair's_order": {"agree": 10, "disagree": 0}, "mean_difference": -0.216, "mean_absolute_difference_as_percent_of_the_mean_size": 0.9, "mean_absolute_difference_in_changes_between_members_as_percent_of_their_mean_size": 0.0}, "PBEsol against r²SCAN": {"on_each_member's_sign": {"agree": 5, "disagree": 0}, "on_each_pair's_order": {"agree": 10, "disagree": 0}, "mean_difference": -1.05, "mean_absolute_difference_as_percent_of_the_mean_size": 4.4, "mean_absolute_difference_in_changes_between_members_as_percent_of_their_mean_size": 1.7}, "RPBE against r²SCAN": {"on_each_member's_sign": {"agree": 5, "disagree": 0}, "on_each_pair's_order": {"agree": 10, "disagree": 0}, "mean_difference": 0.804, "mean_absolute_difference_as_percent_of_the_mean_size": 3.4, "mean_absolute_difference_in_changes_between_members_as_percent_of_their_mean_size": 0.9}}}]}